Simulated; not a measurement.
{"reaction": "MoO2Br2 + In(CH3)3 → MoO2(CH3)Br + In(CH3)2Br", "what": "Exchange of ligands in the gas: Br on Mo changes places with CH3 on the In of In(CH3)3.", "about": "One reaction of two uncharged molecules in the gas. The first is a precursor for atomic layer or chemical vapour deposition, a fragment of one or the product of its earlier exchanges, and the other a co-reactant, etchant, by-product or radical that it may meet. Such reactions run where doses overlap, and are only analogues of those on a surface. The reaction was listed by rule, so the same pair may react faster in another way, and its molecules may never have been made. Each is taken as a monomer, though some, such as BH3 and many of Al's, dimerise. Formulas show which atoms are joined, and no multiple bonds.", "method": {"program": "PySCF 2.15.1, in Gaussian basis sets with density fitting. Elements beyond Kr have scalar-relativistic core potentials, and lighter ones no relativity.", "search": "The learned potential OrbMol-v2 searched each molecule's shapes, conformers and spins. It sought the path from random guesses with the bonds half made, and by drawing the free molecules together, and followed each saddle down on both sides. Isomers of one complex are taken to interconvert freely.", "structures": "The lowest few forms of each molecule and the lowest path's saddles were relaxed in ωB97X-D3(BJ), in def2-TZVP with def2-SVP on C and H. So were that path's intermediates, and the reactants' complex and the deepest one where the potential binds them by over 34 kJ/mol, in one whole spin. That functional also gave the harmonic vibrations (by finite differences), the dipoles, the Mayer bond orders and the Hirshfeld charges, whose free atoms are spherical, spin-restricted Hartree–Fock ones.", "energies": "Single points on those structures in def2-TZVPD, with no counterpoise correction. ωB97M-V is the main method, and each molecule has the spin that is lowest in it. Open shells are unrestricted, and so is a singlet saddle, pair's complex or molecule with a partly filled d shell, where ωB97X-D3(BJ) finds that lower. Those states were tested for stability only in that functional, from which the others start. The d⁰ molecules of Cr, Ru and Os were tested too, unless a doubt says otherwise, but are taken as open shells only where all four functionals prefer that by 8 kJ/mol or more, since exact exchange favours it. Other singlet molecules are restricted and untested. r²SCAN has no exact exchange, and usually puts barriers too low. Spin–orbit coupling is left out, but for the levels of free O, OH and halogen atoms, which are from separate first-order PBE0 runs in our DFT code.", "CCSD(T)": "On restricted Hartree–Fock orbitals with a frozen core, in def2-TZVPP, plus MP2's change on going to def2-QZVPP. It isn't extrapolated to a complete basis. Transition metals' outer s and p shells, and the d shells of Ga to Br and In to I, are correlated in these valence bases with no counterpoise correction, which overbinds their saddles and complexes (by up to 26 kJ/mol, or 39%, in a few tests in MP2).", "thermal_terms": "Ideal gases at 1 bar, of rigid rotors with unscaled harmonic vibrations, each in one conformer. The entropy of modes under about 100 cm⁻¹ is damped by Grimme's formula. All the methods share these terms."}, "known_errors": ["Against measurements on small molecules, ωB97M-V missed three of our five marks. Its reaction enthalpies are off by 7 kJ/mol on average (8%) in 27 cases with no transition metal, which passed, and by 20 (24%) in 14 with one, which missed. Its 16 rates of abstraction are off threefold on average, which passed. Its 12 other rates are off twentyfold, and their changes between like cases by 106%, which missed. The worst are its only two of transition metals: Ti(NMe2)4 with NH3 is ten million times too slow, for no known reason, and Fe(CO)4 with H2, which changes spin, 20,000 times too fast. Its 20 activation energies are off by 7 kJ/mol (42%), which missed. In that order CCSD(T), which lacks that Ti case, is off by 6%, 16%, elevenfold, eightfold and 21%. Four more cases have no calculated rate. Nearly all the rates are of silanes and germanes, and none is of Mo, W, Ru, Rh or Ir, nor of an exchange between centres, a silylation, an addition to an oxo or a transfer of O.", "In 47 random cases with a rate, most of them small, a separate search from other random starts gave one over ten times higher in 1 (2%), by 300,000 times, and over ten times lower in 2.", "DFT refines only the potential's lowest saddle for a stage, unless that fails. "], "molecules": {"MoO2Br2": {"spin": "singlet", "reacting_bonds": ["Mo–Br 2.38 Å, order 1.03"], "charges_e": ["Mo +0.83"], "dipole_D": 1.25, "symmetry_number": 2}, "In(CH3)3": {"spin": "singlet", "reacting_bonds": ["In–C 2.15 Å, order 1.03"], "charges_e": ["In +0.60"], "dipole_D": 0.01, "symmetry_number": 6}, "MoO2(CH3)Br": {"spin": "singlet", "reacting_bonds": ["Mo–C 2.09 Å, order 1.07"], "charges_e": ["Mo +0.86"], "dipole_D": 2.48, "symmetry_number": 1}, "In(CH3)2Br": {"spin": "singlet", "reacting_bonds": ["In–Br 2.49 Å, order 0.93"], "charges_e": ["In +0.59"], "dipole_D": 3.8, "symmetry_number": 2}}, "reaction_enthalpy_at_298_K_kJ_mol": {"ωB97M-V": -56.4, "PW6B95-D3(BJ)": -52.4, "PBE0-D3(BJ)": -53.4, "r²SCAN-D4": -51.1, "CCSD(T)": -47.1, "range": "9.3 kJ/mol, 18% of their mean size", "signs": "agree"}, "of_which_zero_point_kJ_mol": 2.5, "reaction_entropy_at_298_K_J_mol_K": -0.5, "ωB97M-V_reaction_free_energy_at_1_bar_kJ_mol": {"100 °C": -56.5, "200 °C": -56.9, "300 °C": -57.4, "400 °C": -57.9}, "paths": [{"whole_spin": "singlet", "tries": 152, "path": "The lowest found, which DFT didn't confirm whole, so it has no rate. A lower one may exist.", "stages": [{"saddle_between": "the reactants' complex and an intermediate that of the reacting bonds has only the old Mo–Br and the new Mo–C, by descents in DFT", "imaginary_mode_cm-1": "64i", "enthalpy_over_the_free_reactants_at_298_K_kJ_mol": {"ωB97M-V": -12.3, "PW6B95-D3(BJ)": -14.7, "PBE0-D3(BJ)": -10.9, "r²SCAN-D4": -12.8, "range": "3.8 kJ/mol, 30% of their mean size", "signs": "agree"}, "of_which_zero_point_kJ_mol": 5.1, "entropy_at_298_K_J_mol_K": -194.4, "parting": ["Mo–Br 2.40 Å, order 1.07", "In–C 2.21 Å, order 0.79"], "forming": ["Mo–C 3.02 Å, order 0.25", "In–Br 4.08 Å, order 0.00"], "other_bonds_between_the_two": ["O–In 2.41 Å, order 0.14"], "charge_on_the_first_reactants_atoms_e": 0.1, "structure_Å": "Mo 0.00 0.00 0.00; Br -0.81 2.07 0.89; Br -1.33 -1.67 -1.10; O 1.49 0.20 -0.76; O 0.37 -0.79 1.40; In 1.01 1.11 -2.94; C 2.24 2.87 -2.82; H 1.93 3.61 -3.56; H 2.13 3.32 -1.82; H 3.30 2.64 -2.98; C 1.35 -0.69 -4.05; H 2.42 -0.90 -4.16; H 0.91 -0.61 -5.05; H 0.87 -1.54 -3.54; C -1.08 1.52 -2.38; H -1.17 2.60 -2.19; H -1.58 1.28 -3.34; H -1.73 1.03 -1.64"}], "lowest_complexes_found": [{"what": "the products' complex", "enthalpy_over_the_free_reactants_at_298_K_kJ_mol": {"ωB97M-V": -117.9, "PW6B95-D3(BJ)": -116.3, "PBE0-D3(BJ)": -113.4, "r²SCAN-D4": -111.6, "range": "6.3 kJ/mol, 5% of their mean size", "signs": "agree"}, "entropy_at_298_K_J_mol_K": -185.2, "parting": ["Mo–Br 2.84 Å, order 0.54", "In–C 4.39 Å, order 0.00"], "forming": ["Mo–C 2.11 Å, order 1.11", "In–Br 2.64 Å, order 0.46"], "other_bonds_between_the_two": ["O–In 2.28 Å, order 0.25"], "charge_on_the_first_reactants_atoms_e": -0.19}, {"what": "the reactants' complex", "enthalpy_over_the_free_reactants_at_298_K_kJ_mol": {"ωB97M-V": -25.7, "PW6B95-D3(BJ)": -27.5, "PBE0-D3(BJ)": -25.3, "r²SCAN-D4": -28.2, "range": "2.9 kJ/mol, 11% of their mean size", "signs": "agree"}, "entropy_at_298_K_J_mol_K": -157.1, "parting": ["Mo–Br 2.37 Å, order 1.07", "In–C 2.16 Å, order 1.01"], "forming": ["Mo–C 3.69 Å, order 0.04", "In–Br 4.99 Å, order 0.00"], "charge_on_the_first_reactants_atoms_e": 0.13}]}], "doubts": ["Some of these results are doubtful; see the notes after them."], "notes_on_the_results": {"doubts": ["In DFT the singlet path stops at an intermediate, and the rest of the way wasn't followed, so a higher saddle may have been missed."]}, "run_times": ["search over shapes, conformers and spins, with the learned potential OrbMol-v2, 4 runs (5 to 13 atoms): 17 to 25 s each on 4 vCPUs (AMD EPYC).", "ωB97X-D3(BJ) relaxations and vibrations, and single points in four functionals, in PySCF, 3 runs (5 to 10 atoms): 280 to 326 s each on 8 vCPUs (AMD EPYC, Intel Xeon).", "ωB97X-D3(BJ) relaxations and vibrations, and single points in four functionals, in PySCF (13 atoms): 356 s on 4 vCPUs (AMD EPYC).", "search for a reaction's path, with the learned potential OrbMol-v2, 2 runs (18 atoms): 445 to 474 s each on 16 vCPUs (AMD EPYC, Intel Xeon).", "ωB97X-D3(BJ) saddle search and vibrations, and single points in four functionals, in PySCF (18 atoms): 8,048 s on 16 vCPUs (AMD EPYC).", "ωB97X-D3(BJ) relaxation of a complex, its vibrations, and single points in four functionals, in PySCF, 2 runs (18 atoms): 2,717 to 3,853 s each on 16 vCPUs (AMD EPYC, Intel Xeon).", "CCSD(T) in a triple-zeta basis, and MP2 in that and a quadruple-zeta one, in PySCF, 2 runs (5 to 13 atoms): 517 to 796 s each on 8 vCPUs (AMD EPYC).", "CCSD(T) in a triple-zeta basis, and MP2 in that and a quadruple-zeta one, in PySCF, 2 runs (8 to 10 atoms): 348 to 726 s each on 16 vCPUs (AMD EPYC)."]}